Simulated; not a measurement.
{"series": "Paramagnetic pairs with a vacancy of Si in 3C-SiC, at the charge -1", "what_changes": "its partner (a small v is a vacancy)", "about": "These values are gathered from the members' own records, and the series may have further members that aren't given here. A pair of members is compared in the methods that have both. The methods disagree on it if two put it in opposite orders, each by more than any stated margin, and it's otherwise too close to tell if one is within that margin. Signs are counted likewise. A percentage is null where the mean size is within the margin. Agreement between methods doesn't show that they're right.", "quantities": [{"quantity": "the principal hyperfine coupling of ¹³C, for the shell and along the axis where it's largest in HSE06, in MHz", "methods_and_checks": ["These are calculated by DFT in VASP, in HSE06, a dielectric-dependent PBE0, r²SCAN and PBEsol, all at HSE06's static structure, with no spin–orbit coupling. Even in the hybrids, a small isotropic part can be off by tens of per cent or more for that reason, as each record's tests on radicals show. Each cell has one k-point. For the same spin density a coupling goes as 1/S. Against measured couplings, HSE06's median error in size was 7% for nuclei other than transition-metal guests' own, which passed our check, and 39% for those, which missed it: d³ and d⁵ ions were too small, and the d⁷ and d⁸ ions of Co, Ni and Cu too large."], "members": [{"member": "B_Si, S = 1", "note": "another state is close; has opposed spins; its own record has a further note", "HSE06": 116.0}, {"member": "C_Si, S = 3/2", "note": "its own record has a further note", "HSE06": 87.5, "DD-PBE0": 83.1, "r²SCAN": 106.0}, {"member": "H_i, S = 1", "note": "its own record has a further note", "HSE06": 108.0, "DD-PBE0": 102.0, "r²SCAN": 124.0}, {"member": "N_C, S = 1", "note": "its own record has a further note", "HSE06": 114.0, "DD-PBE0": 108.0, "r²SCAN": 131.0}, {"member": "O_C, S = 1/2", "note": "its own record has a further note", "HSE06": 247.0, "DD-PBE0": 231.0, "r²SCAN": 285.0}, {"member": "P_Si, S = 1", "note": "its own record has a further note", "HSE06": 115.0, "DD-PBE0": 108.0, "r²SCAN": 132.0}, {"member": "v_C, S = 1/2", "note": "its own record has a further note", "HSE06": 250.0, "DD-PBE0": 233.0, "r²SCAN": 288.0}]}, {"quantity": "the principal hyperfine coupling of ²⁹Si, for the shell and along the axis where it's largest in HSE06, in MHz", "methods_and_checks": ["These are calculated by DFT in VASP, in HSE06, a dielectric-dependent PBE0, r²SCAN and PBEsol, all at HSE06's static structure, with no spin–orbit coupling. Even in the hybrids, a small isotropic part can be off by tens of per cent or more for that reason, as each record's tests on radicals show. Each cell has one k-point. For the same spin density a coupling goes as 1/S. Against measured couplings, HSE06's median error in size was 7% for nuclei other than transition-metal guests' own, which passed our check, and 39% for those, which missed it: d³ and d⁵ ions were too small, and the d⁷ and d⁸ ions of Co, Ni and Cu too large."], "members": [{"member": "B_Si, S = 1", "note": "another state is close; has opposed spins; its own record has a further note", "HSE06": 15.9}, {"member": "C_Si, S = 3/2", "note": "its own record has a further note", "HSE06": 12.0, "DD-PBE0": 10.9, "r²SCAN": 11.9}, {"member": "H_i, S = 1", "note": "its own record has a further note", "HSE06": 13.1, "DD-PBE0": 11.9, "r²SCAN": 12.6}, {"member": "N_C, S = 1", "note": "its own record has a further note", "HSE06": 13.2, "DD-PBE0": 12.0, "r²SCAN": 12.8}, {"member": "O_C, S = 1/2", "note": "its own record has a further note", "HSE06": 32.4, "DD-PBE0": 28.7, "r²SCAN": 31.2}, {"member": "P_Si, S = 1", "note": "its own record has a further note", "HSE06": 13.4, "DD-PBE0": 12.2, "r²SCAN": 13.0, "PBEsol": 9.98}, {"member": "v_C, S = 1/2", "note": "its own record has a further note", "HSE06": 32.3, "DD-PBE0": 28.7, "r²SCAN": 31.3, "PBEsol": 22.5}]}]}